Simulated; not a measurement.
{"property": "nucleation of a metal on a surface: a small cluster, flat against heaped", "metal": "Al", "atoms": 5, "substrate": "bare rutile TiO₂(110)", "series": ["Al clusters on bare rutile TiO₂(110), by the number of atoms", "Clusters of 5 atoms on bare rutile TiO₂(110), by the metal", "Clusters of 5 Al atoms, by the substrate"], "slab": "The slab was cut from the bulk crystal, with 3 trilayers, of which the lowest is held. Its back has split water, which stands in for the crystal below. Its cell has 126 atoms. Binding on this face swings with the number of layers. The slab's highest filled level lies in its lower half, about 0.3 eV inside the upper half's gap.", "method": "Plane-wave PAW DFT, with a dipole correction, a 2×2 k-mesh and 0.03 eV of Gaussian smearing, from which the energies are extrapolated to none. r²SCAN+rVV10 (cutoff 570 eV) chose the structures. PBEsol (510 eV) and rev-vdW-DF2 (510 eV) relaxed those again wherever they give a value, with no wider search. All are on r²SCAN+rVV10's lattice. In the DFT code each final energy had a search for lower electronic states with collinear spins, which doesn't try every magnetic order. There is no spin–orbit, zero-point or thermal term, and no vibrations were calculated. The free atom is in each method's lowest state, which needn't be the real atom's.", "search": "The learned potentials PET-MAD-S v1.6.0 and PET-OMat-S v1.0.0 (with D3) and a third one relaxed 550 random, grown and altered starts, some of them as deep as the lone adatom, and any that split or came within 4.3 Å of its periodic image was dropped. r²SCAN+rVV10 at 450 eV on a 1×1 k-mesh shifted off Γ began to relax 30 of their low structures, and went on with 10, of which 6 had the full settings. A potential also chose some of the relaxations' steps, but every structure here ends on DFT's own forces (at most 0.06 eV/Å, or 0.08 in the other relaxed methods). The lone adatom was relaxed from a structure that another search had found.", "definitions": "A cluster is heaped if an atom sits on top of others, or stands over 1.2 Å above one and clearly further from the slab, so an upright one counts. Any other is called flat, and can be tilted, puckered or even three-dimensional. Either may be a saddle. One under which a bond of the slab has parted counts apart, as reacted. Reactions, alloying and defects weren't searched for. But for their difference, the energies are of the lower of flat and heaped, and a positive binding is a gain.", "known_errors": "This method missed our own marks against measurements. In r²SCAN+rVV10, dimers' binding on metals had a median error of 47% (0.09 eV; always guessing the measured median gives 34%), too strong in 6 of 14, with the right sign in 10 of 11 changes over 0.1 eV. Lone atoms' binding, nearly all on metals, had a median error of 26% (0.53 eV; always guessing the measured median gives 15%), too strong in 21 of 26, with the right sign in 48 of 62 changes over 0.1 eV. Whether the flat cluster of six is the lower gave the observed wetting in 50 of 59 pairs, and wrongly said 'wets' in 9 and 'does not wet' in 0, while guessing that metals alone are wetted gets 50. No nitride, silica or passivated face was among these. A search of twice the effort from another seed, on 25 random pairs of this sort, ended over 0.1 eV lower for 8 of 129 structures and as much higher for 1 (by at most 1.2 eV, or 11% of that one's binding against free atoms). It found 6 forms that the first hadn't, and missed 3. With a denser mesh (and a metal one layer thicker) or a wider sheet, the binding per atom of 12 clusters of four against free atoms moved by at most 0.09 eV (2%). Heaped less flat moved by at most 0.11 eV (10% of its mean size), but for one case whose new search missed the lowest heap, by 2.0 eV.", "doubts": ["Some of these results are doubtful; see the notes after them."], "energies_eV": {"heaped less flat, for the whole cluster (positive if flat is lower)": {"r²SCAN+rVV10": 3.53, "PBEsol": 3.48}, "binding per atom, against lone adatoms": {"r²SCAN+rVV10": -0.43, "PBEsol": -0.66}, "binding of the last atom, against a lone adatom": {"r²SCAN+rVV10": -0.72, "PBEsol": -1.06}, "energy per atom over the bulk metal": {"r²SCAN+rVV10": -0.87, "PBEsol": -0.73}, "binding per atom, against free atoms": {"r²SCAN+rVV10": 4.61, "PBEsol": 4.54}, "binding against two clusters, of 3 and 2 atoms": {"r²SCAN+rVV10": -1.28, "PBEsol": -1.67}}, "agreement_on_the_sign": {"heaped less flat, for the whole cluster (positive if flat is lower)": "all 2 methods agree", "binding per atom, against lone adatoms": "all 2 methods agree"}, "changes_of_form": ["In rev-vdW-DF2 the flat cluster reacted with the surface."], "structures_in_r²SCAN+rVV10": {"surface_cell_ang": [[10.97, 0.0], [3.31, 10.46]], "flat": {"shape": "a line", "raised_atoms": 0, "distances_between_neighbours_ang": [2.87, 2.91, 2.95, 2.97], "each_atom's_nearest_in_the_slab_ang": ["O 1.80, O 1.84, O 1.85, O 1.85, O 2.04", "O 1.81, O 1.86, O 1.86, O 1.89, O 2.05, O 2.05", "O 1.81, O 1.84, O 1.86, O 1.91, O 2.02", "O 1.81, O 1.84, O 1.85, O 1.87, O 1.98", "O 1.81, O 1.84, O 1.86, O 1.88, O 1.96"], "heights_over_the_clean_slab's_highest_atom_but_H_ang": [-2.55, -2.56, -2.54, -2.6, -2.62], "largest_move_of_a_slab_atom_but_H_ang": 0.87, "bader_charge_e": 12.89, "atoms'_Hirshfeld_moments_muB": [0.0, 0.0, 0.0, 0.0, 0.0], "moment_of_the_cell_muB": 13.0, "work_function_eV": 4.64, "binding_within_the_cluster_lifted_off_and_frozen_eV": 5.73, "binding_of_that_frozen_cluster_to_the_slab_eV": 17.31, "distance_to_its_periodic_image_ang": 6.0, "atoms_from_its_middle_ang": ["Al -0.05 0.00 0.02", "Al 2.36 1.74 0.02", "Al 4.73 3.49 0.03", "Al -2.37 -1.74 -0.03", "Al -4.67 -3.48 -0.05"], "nearest_slab_atoms_ang": ["O -0.16 0.25 -1.76", "O 2.17 1.98 -1.76", "O 4.60 3.74 -1.76", "O -2.49 -1.46 -1.82", "O -4.89 -3.26 -1.83", "O -4.18 -1.69 0.29", "O -6.41 -3.25 0.47", "O 5.09 5.22 0.56", "O -1.86 0.01 0.37", "O 0.51 1.72 0.43", "O 0.42 -0.51 1.74", "O -1.95 -2.22 1.71", "O 2.86 3.48 0.42", "O 2.79 1.26 1.76", "O 5.22 2.98 1.75", "O -4.26 -3.99 1.70", "O -4.76 -5.38 -0.49", "O -2.61 -3.67 -0.41", "O 6.63 2.99 -0.47", "O -0.29 -1.98 -0.42", "O 4.35 1.47 -0.38", "O 2.08 -0.25 -0.41", "Ti -5.51 -2.31 2.16", "Ti -0.60 1.26 2.28", "Ti 1.81 3.03 2.28", "Ti 4.22 4.81 2.29", "Ti -3.05 -0.50 2.23", "Ti -1.22 -3.12 -2.05", "Ti 1.12 -1.39 -1.98", "Ti 3.41 0.28 -2.00", "Ti -3.74 -4.95 -2.18", "Ti 5.88 2.13 -2.12", "Ti -4.70 -5.97 1.33", "Ti 4.85 1.04 1.47", "Ti 2.46 -0.75 1.47", "Ti 0.08 -2.50 1.45", "Ti -2.29 -4.22 1.46", "Ti 7.27 2.83 1.32", "Ti -4.52 -1.28 -2.09", "Ti -2.13 0.51 -2.10", "Ti -6.90 -3.11 -2.07", "Ti 2.61 3.95 -2.11", "Ti 5.08 5.69 -2.08", "Ti 0.18 2.20 -2.10", "O 3.12 5.81 -1.68", "O -1.70 2.36 -1.59", "O -6.44 -1.19 -1.69", "O -4.07 0.60 -1.74", "O 0.69 4.07 -1.74"]}, "heaped": {"shape": "three-dimensional", "raised_atoms": 1, "distances_between_neighbours_ang": [2.72, 2.72, 2.72, 2.72, 2.77, 2.77], "each_atom's_nearest_in_the_slab_ang": ["O 1.81, O 1.81, O 1.84", "O 1.81, O 1.81, O 1.84", "O 1.81, O 1.81, O 1.84", "O 1.81, O 1.81, O 1.84", "O 3.48"], "heights_over_the_clean_slab's_highest_atom_but_H_ang": [0.73, 0.73, 0.73, 0.73, 2.05], "largest_move_of_a_slab_atom_but_H_ang": 0.38, "bader_charge_e": 6.9, "atoms'_Hirshfeld_moments_muB": [0.0, 0.0, 0.0, 0.0, 0.6], "moment_of_the_cell_muB": -6.5, "work_function_eV": 3.88, "binding_within_the_cluster_lifted_off_and_frozen_eV": 8.37, "binding_of_that_frozen_cluster_to_the_slab_eV": 11.14, "distance_to_its_periodic_image_ang": 6.6, "atoms_from_its_middle_ang": ["Al 2.26 -0.73 -0.27", "Al -0.02 2.37 -0.26", "Al -2.26 0.74 -0.26", "Al 0.02 -2.37 -0.27", "Al 0.00 0.00 1.06"], "nearest_slab_atoms_ang": ["O 1.77 -2.41 -0.71", "O -1.77 2.41 -0.72", "O -0.38 -4.06 -0.77", "O 3.99 -0.86 -0.77", "O -3.99 0.86 -0.77", "O 0.38 4.06 -0.77", "O 0.48 1.90 -1.97", "O -1.96 0.12 -1.97", "O -0.48 -1.90 -1.97", "O 1.96 -0.12 -1.97", "Ti 3.28 -1.81 -2.39", "Ti -0.73 3.67 -2.39", "Ti 0.74 -3.68 -2.39", "Ti -3.28 1.81 -2.39", "Ti 0.00 0.00 -2.44", "Ti 2.47 1.81 -2.42", "Ti -2.47 -1.81 -2.42"]}}, "lone_adatom": {"binding_against_the_free_atom_eV": {"r²SCAN+rVV10": 5.04, "PBEsol": 5.2, "rev-vdW-DF2": 4.66}, "in_r²SCAN+rVV10": {"each_atom's_nearest_in_the_slab_ang": ["O 1.78, O 1.81, O 1.85, O 1.86, O 2.04"], "heights_over_the_clean_slab's_highest_atom_but_H_ang": [-2.83], "largest_move_of_a_slab_atom_but_H_ang": 0.32, "bader_charge_e": 2.58, "atoms'_Hirshfeld_moments_muB": [0.0], "moment_of_the_cell_muB": 2.0, "work_function_eV": 5.0}}, "free_atom's_unpaired_electrons": {"r²SCAN+rVV10": 1.0, "PBEsol": 1.0, "rev-vdW-DF2": 1.0, "HSE06+D3(BJ)": 1.0}, "bulk_metal_cohesive_energy_eV": {"r²SCAN+rVV10": 3.74, "PBEsol": 3.81, "rev-vdW-DF2": 3.35}, "clean_slab_in_r²SCAN+rVV10": {"band_edges_from_the_vacuum_on_a_2x2_mesh_through_Gamma_eV": [-7.53, -5.3]}, "other_runs": "Those of the lone adatom, the clean slab and the other references are in this pair's record of two atoms, and each smaller cluster's in its own.", "notes_on_the_results": {"doubts": ["The lone adatom lies 2.8 Å below the slab's highest atom but H, and so in the surface or a hollow of it.", "An atom of the flat cluster of 4 lies 2.6 Å below the slab's highest atom but H, and so in the surface or a hollow of it.", "An atom of the flat cluster lies 2.6 Å below the slab's highest atom but H, and so in the surface or a hollow of it.", "The cluster that the energies use lies wholly beneath the slab's top layer, so they say nothing of how the metal binds to this surface or wets it.", "The flat cluster lies down in the surface or beneath it, and the heaped one higher, so heaped less flat compares two places, and isn't a preference of shape.", "The lone adatom is only metastable. A separate search found one that stretches or opens a bond of the surface, and is more strongly bound by 0.28 eV in r²SCAN+rVV10 (5% of its binding).", "The program questioned the state or energy of the lone adatom in PBEsol (unconfirmed_state), the lone adatom in rev-vdW-DF2 (unconfirmed_state), the lone adatom in HSE06+D3(BJ) (unconfirmed_state) and the heaped cluster of 4 in HSE06+D3(BJ) (excitonic_instability)."]}, "run_times": ["relaxations with a learned potential, and not DFT, 5 runs (131 atoms): 2 to 36 s each on one shared H100.", "search for a cluster's structures on the learned potential PET-MAD-S v1.6.0 (131 atoms): 1,101 s on 8 vCPUs (AMD EPYC).", "search for a cluster's structures on the learned potential PET-OMat-S v1.0.0 (131 atoms): 1,145 s on 8 vCPUs (AMD EPYC).", "r²SCAN+rVV10 points of a first look at a cluster, in the DFT code, 12 runs (131 atoms): 176 to 612 s each on 8 vCPUs (AMD EPYC, AMD EPYC 9755, Intel Xeon).", "r²SCAN+rVV10 points of a first look at a cluster (first steps chosen on PET-MAD-S v1.6.0, corrected to them), in the DFT code, 5 runs (131 atoms): 232 to 416 s each on 8 vCPUs (AMD EPYC, AMD EPYC 9755, Intel Xeon).", "r²SCAN+rVV10 points of a first look at a cluster (first steps chosen on PET-OMat-S v1.0.0, corrected to them), in the DFT code, 8 runs (131 atoms): 206 to 737 s each on 8 vCPUs (AMD EPYC, AMD EPYC 9755, Intel Xeon).", "r²SCAN+rVV10 points that relax a cluster (first steps chosen on PET-OMat-S v1.0.0, corrected to them), in the DFT code (131 atoms): 282 s on 8 vCPUs (AMD EPYC).", "r²SCAN+rVV10 points that relax a cluster (first steps chosen on PET-MAD-S v1.6.0, corrected to them), in the DFT code, 3 runs (131 atoms): 327 to 1,306 s each on 8 vCPUs (AMD EPYC, Intel Xeon).", "r²SCAN+rVV10 points that relax a cluster, in the DFT code (131 atoms): 1,493 s on 8 vCPUs (Intel Xeon).", "r²SCAN+rVV10 points that relax a cluster, with the search for lower states (first steps chosen on PET-MAD-S v1.6.0, corrected to them), in the DFT code, 2 runs (131 atoms): 483 to 1,437 s each on 16 vCPUs (AMD EPYC, Intel Xeon).", "r²SCAN+rVV10 points that relax a cluster, with the search for lower states (first steps chosen on PET-OMat-S v1.0.0, corrected to them), in the DFT code (131 atoms): 2,293 s on 16 vCPUs (Intel Xeon).", "search for a cluster's structures at the lone adatom's depth, on the learned potential PET-MAD-S v1.6.0, 2 runs (131 atoms): 284 to 303 s each on 16 vCPUs (AMD EPYC).", "search for a cluster's structures at the lone adatom's depth, on the learned potential PET-OMat-S v1.0.0, 2 runs (131 atoms): 157 to 290 s each on 16 vCPUs (AMD EPYC, Intel Xeon).", "r²SCAN+rVV10 points of a first look at a cluster (first steps chosen on PET-MAD-S v1.6.0, corrected to them), in the DFT code, 3 runs (131 atoms): 26 to 40 s each on one H100.", "r²SCAN+rVV10 points of a first look at a cluster (first steps chosen on PET-OMat-S v1.0.0, corrected to them), in the DFT code, 2 runs (131 atoms): 28 to 32 s each on one H100.", "r²SCAN+rVV10 points that relax a cluster (first steps chosen on PET-OMat-S v1.0.0, corrected to them), in the DFT code, 2 runs (131 atoms): 35 s each on one H100.", "r²SCAN+rVV10 points that relax a cluster (first steps chosen on PET-MAD-S v1.6.0, corrected to them), in the DFT code, 3 runs (131 atoms): 51 to 149 s each on one H100.", "r²SCAN+rVV10 points that relax a cluster, with the search for lower states (first steps chosen on PET-OMat-S v1.0.0, corrected to them), in the DFT code (131 atoms): 100 s on one H100.", "r²SCAN+rVV10 points that relax a cluster, with the search for lower states (first steps chosen on PET-MAD-S v1.6.0, corrected to them), in the DFT code, 2 runs (131 atoms): 111 to 133 s each on one H100.", "PBEsol points that relax a cluster, with the search for lower states (first steps chosen on PET-OMat-S v1.0.0, corrected to them), in the DFT code (131 atoms): 47 s on one H100.", "rev-vdW-DF2 points that relax a cluster, with the search for lower states (first steps chosen on PET-OMat-S v1.0.0, corrected to them), in the DFT code (131 atoms): 51 s on one H100.", "r²SCAN+rVV10 single points of a cluster lifted off its slab, with the search for lower states, in the DFT code (5 atoms): 19 s on one H100.", "PBEsol points that relax a cluster, with the search for lower states (first steps chosen on PET-MAD-S v1.6.0, corrected to them), in the DFT code (131 atoms): 2,038 s on 16 vCPUs (Intel Xeon).", "rev-vdW-DF2 points that relax a cluster, with the search for lower states (first steps chosen on PET-MAD-S v1.6.0, corrected to them), in the DFT code (131 atoms): 912 s on 16 vCPUs (Intel Xeon).", "r²SCAN+rVV10 single points of a cluster lifted off its slab, with the search for lower states, in the DFT code (5 atoms): 196 s on 8 vCPUs (AMD EPYC)."]}